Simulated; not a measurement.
{"formula": "Mg2MoO4(SeO3)", "space_group": "P2_1", "property": "orbital make-up of the electronic states", "method": {"name": "r²SCAN, with Löwdin's projections of the states", "program": "our DFT code", "known_error": "In our tests on 61 crystals, our DFT code and VASP agreed within 0.05 eV on a centre and 1 point on a share nine times in ten, but another choice of orbitals often changes a share by 10 to 60% of itself, and typically moves a centre by 0.1 eV, or by 0.3 for an early metal's d and 0.7 for a metal's p."}, "notes": ["Our DFT code projects the states on free atoms' orbitals, made orthogonal by Löwdin's method, and our own script averages over energy, so counts and shares are approximate.", "A shell's centre is the mean energy of the middle 80% of its filled states, over all its element's atoms, and its marks are the means around their 10% and 90% points. Its count includes its share of the bonds, so a formally empty shell has one too.", "What a shell has below the lowest energy that is counted, as in the 2s bands of N, O and F, is left out, so its count can be short.", "Energies are from the valence-band top, and states are counted down to −12 eV. A shell may have gaps between its marks, so its centre is a mean and needn't be a level. Weight in a distant band can pull a mark far out, and the centre too.", "The shares of the highest filled and the lowest empty state are means over any states that are degenerate with them. Those within 0.3 eV can differ, since a flatter band nearby can outweigh that state.", "The rest of the states lies in shells that aren't named, such as most elements' outer s, or in no orbital, as between the atoms. Most metals' empty p shells aren't projected on, so their neighbours' counts and shares take in part of that weight.", "These states are calculated without spin–orbit coupling, which would split Se 4p.", "The remaining notes are on the crystal's structure and ground state.", "In a wide-gap oxide of Ti, V, Nb, Ta, Mo or W, the gap in r²SCAN is typically 0 to 15% below the measured edge of absorption, by our tests."], "values": {"filled_shells": {"Mo 4d": {"electrons_per_atom": 3.4, "centre_eV": -3.79, "lower_mark_eV": -4.7, "upper_mark_eV": -2.9}, "Se 4p": {"electrons_per_atom": 2.1, "centre_eV": -4.6, "lower_mark_eV": -5.8, "upper_mark_eV": -0.9}, "O 2p": {"electrons_per_atom": 5.0, "centre_eV": -2.26, "lower_mark_eV": -4.9, "upper_mark_eV": -0.6}}, "shares_within_0.3_eV_of_the_valence_band_top_percent": {"O 2p": 80, "Se 4p": 9, "Mo 4d": 1, "the rest": 11}, "shares_within_0.3_eV_of_the_conduction_band_bottom_percent": {"Mo 4d": 54, "O 2p": 37, "Se 4p": 2, "the rest": 7}, "shares_of_the_highest_filled_state_percent": {"O 2p": 81, "Se 4p": 9, "the rest": 10}, "shares_of_the_lowest_empty_state_percent": {"Mo 4d": 54, "O 2p": 35, "Se 4p": 1, "the rest": 10}}, "structure": {"cell": {"a": 5.259, "b": 8.415, "c": 6.943, "beta": 97.98}, "sites": [["Mg", "2a", 0.0386, 0, 0.2677], ["Mg", "2a", 0.4356, 0.8242, 0.0109], ["Mo", "2a", 0.4168, 0.3283, 0.4861], ["Se", "2a", 0.0391, 0.1293, 0.8781], ["O", "2a", 0.1604, 0.6592, 0.949], ["O", "2a", 0.1888, 0.3107, 0.8736], ["O", "2a", 0.1999, 0.4781, 0.5301], ["O", "2a", 0.254, 0.1461, 0.4573], ["O", "2a", 0.2651, 0.0346, 0.0375], ["O", "2a", 0.3276, 0.8202, 0.3106], ["O", "2a", 0.4693, 0.8696, 0.7339]], "relaxed_in": "r²SCAN", "starting_structure": "a guess, made by putting other elements into another crystal's structure, and relaxing or resizing it with learned potentials"}, "ground_state": {"method": "r²SCAN", "program": "our DFT code", "energy_above_hull_meV_per_atom": 5, "magnetic_order": "none"}, "run_times": {"this_property": ["Our DFT code, r²SCAN single point with density of states (22 atoms, 60 k-points, 616-point k-mesh for the density of states): 75 s on 16 vCPUs (AMD EPYC)."]}}